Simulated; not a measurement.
{"material": "P-4m2 HgCdTe₂(100) [zincblende (110)] on P2₁2₁2₁ Rb₂Se₅(001)", "family": "junctions of semiconductors and insulators", "design": {"substrate": "Rb2Se5", "film": "HgCdTe2", "fit": 1}, "method": "Our DFT code. r²SCAN+rVV10 with PAW at 480 eV and a dipole correction, on two stoichiometric slabs that meet at one interface, in vacuum. A metal's slab is about 12 Å thick, and another's about 18 to 22 Å, or less in the densest crystals. The learned potential PET-MAD, with D3, thins the strained film, relaxes each slab's far face, and searches the placings of a few stored endings. It moves a magnetic metal, and some other magnets, only as a whole, and those thin as a usual metal does. For up to three pairs of endings, DFT then relaxes up to 6 Å on each side of the interface, with the rest of the film rigid, and the same atoms of each slab alone. The values are those of the pair with the highest work of separation less the cost of its two cuts, which is the potential's less what the bare slabs gain in DFT. Band edges are the unstrained bulk crystals' in HSE06, plus spin–orbit shifts from r²SCAN in VASP where an element is as heavy as Cu (in a magnet, only with Se, Br, Te or I). They are lined up by the atoms' potentials in each slab's middle, and followed to the interface along any field there. Where a metal's carriers enter r²SCAN's own bands, they are read just behind the relaxed atoms. The crystals were relaxed once beforehand in VASP's r²SCAN+rVV10, and PET-MAD ranked their faces.", "check_against_measurements": {"summary": "The valence offsets were compared with published measurements on 103 pairs, whatever face was measured, and the conduction offsets on 40, many of them derived from measured gaps. They were 0.91 and 0.93 eV off (root mean square). Half of the valence offsets were within 0.38 eV, but 19 missed by over 1 eV, and the worst by 3.9 eV. Sorted afterwards, those with a face that is said to be made neutral by a partly filled plane, or with a warning of a field, did no better than predicting no change, and those with a gap of over 6 eV were about 1.2 eV off. The work and the dipole are unchecked. About a fifth of the library was added after this comparison: most of its magnets, ordered alloys and semimetals, every crystal of over 24 atoms, and those with Pr, Nd or a noble gas.", "properties": {"valence offset": {"bar": "missed, with a mean error in a change of 0.92 eV, against a bar of 0.35 and 1.76 for predicting no change", "least_change_taken_as_resolved": "0.95 eV"}, "conduction offset": {"bar": "missed, with a mean error in a change of 0.70 eV, against a bar of 0.35 and 1.42 for predicting no change", "least_change_taken_as_resolved": "0.95 eV"}}}, "no_result": "The band edges of bulk Rb₂Se₅ couldn't be calculated, so no DFT was run on the interface. The electrons did not reach self-consistency.", "run_times": ["r²SCAN+rVV10 potentials and edges of a bulk crystal in our DFT code, 2 runs (4 to 28 atoms): 4 to 22 s each on 16 vCPUs (AMD EPYC).", "HSE06 band edges of a bulk crystal in our DFT code (28 atoms): 33 s on 60 vCPUs (AMD EPYC).", "HSE06 band edges of a bulk crystal in our DFT code (4 atoms): 8 s on 16 vCPUs (AMD EPYC).", "structure search with the learned potential PET-MAD and D3 (144 atoms): 307 s on 16 vCPUs (AMD EPYC)."]}